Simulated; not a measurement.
{"subject": "Segregation of O to the (11-22)[1-100] symmetric tilt boundary of Ru (hcp)", "series": ["Guests at the (11-22)[1-100] symmetric tilt boundary of Ru (hcp), in which the guest changes", "O at the grain boundaries of Ru (hcp), in which the boundary changes", "O at the (11-22)[1-100] symmetric tilt boundary of hcp metals, in which the host changes"], "method": "Plane-wave PAW r²SCAN, at a cutoff of 540 eV, with no spin–orbit coupling, zero-point energy or entropy. The periodic cell has 176 sites and one guest for every 0.95 nm² of the boundary, 10.1 Å from its images. Its size is fixed, and its second boundary, whose atoms are held, is 12.7 Å away. The learned potential PET-MAD proposed forms at the boundary from 104 starts. r²SCAN relaxed 17 of those forms, mostly the likeliest to be lowest. The perfect crystal, in a cell of 96 sites, was searched likewise. The starts had the guest both on sites and in holes, and an atom that it replaces goes to the perfect crystal. A guest beside a vacancy wasn't tried, and a large one may lie lower there. Relaxations ran to 0.015 eV/Å, looser than the program's default, on 4 k-points with a Gaussian smearing of 0.25 eV. Each energy is a single point on 25 k-points, at a smearing of 0.15 eV, with a search for lower electronic states, extrapolated to no smearing. In those the program solves a few k-points and interpolates to the rest, which isn't its default, and the search's trials take a coarser mesh. The other cells' meshes are about as dense. The other methods are such single points on r²SCAN's lowest structures, scaled to their own volume of Ru: PBEsol (510 eV, lengths × 0.9954) and RPBE (510 eV, lengths × 1.0116). Neighbours are an element's atoms up to 1.25 times as far as its nearest. A segregation energy is a form's energy less that of the guest's lowest form in the perfect crystal, so a negative one means that the boundary binds it. Whether the guest would dissolve or precipitate isn't tested.", "known_errors": "In our tests on 14 cases in metals, twice the area moved the lowest segregation energy by 0.04 eV on average (6% of the mean size, and at most 0.20 eV), and the change in the work of separation by 0.05 eV on average (5% of the mean size, and at most 0.39 eV). Harder searches on other potentials found a form over 0.05 eV lower, in the bulk or at the boundary, in none of 40 random cases, and on the faces in 1 of 40.", "lab_check": "This sort missed its lab check, of segregation energies in metals. Differences between guests' enthalpies in one metal were off by 0.43 eV, or 139% of their measured size. The median of three of our higher-energy boundaries stood for a polycrystal. Ours is the lowest site's energy at 0 K, while a measurement is made hot, and averages over many sites.", "clean_boundary": {"method": "r²SCAN", "crystal": "hcp", "disorientation_deg": 64.8, "energy_J_m2": 0.768, "excess_volume_A": 0.13, "work_of_separation_J_m2": 6.07, "roomiest_hole_radius_A": 2.03, "roomiest_hole_radius_in_the_bulk_A": 1.89, "repeat_in_coincidence_cells": 1, "found_by": "A search of 2,347 trials on interatomic potentials, ranked by the learned PET-MAD, varied the grains' slide, the boundary's number of atoms and its repeat, at the crystal's composition. r²SCAN relaxed the lowest candidates, and this is the lowest of those that ended soundly, or the simplest that ties with it."}, "in_the_perfect_crystal": [{"form": "interstitial", "r²SCAN": {"nearest_site_of_the_clean_cell_A": 1.49, "guest_to_neighbours_A": {"Ru": [1.87, 1.9, 1.91, 1.91]}, "guest_Voronoi_volume_A3": 9.8, "largest_move_of_the_host_A": 0.38, "guest_Bader_charge_e": -0.98}}, {"form": "in place of Ru", "r²SCAN": {"site_without_the_guest": {"neighbours": "12 Ru at a mean 2.67 Å", "Voronoi_volume_A3": 13.5}, "guest_off_that_site_A": 1.0, "guest_to_neighbours_A": {"Ru": [1.97, 1.97, 1.97]}, "guest_Voronoi_volume_A3": 13.0, "largest_move_of_the_host_A": 0.05, "guest_Bader_charge_e": -0.89, "above_the_lowest_eV": 0.29}}], "at_the_boundary": [{"form": "interstitial, on the plane", "such_places_per_nm2": 8.46, "r²SCAN": {"nearest_site_of_the_clean_cell_A": 1.62, "guest_to_neighbours_A": {"Ru": [1.96, 2.02, 2.02, 2.02, 2.02]}, "guest_Voronoi_volume_A3": 9.9, "largest_move_of_the_host_A": 0.35, "guest_Bader_charge_e": -1.03, "segregation_energy_eV": -0.67}}, {"form": "interstitial, 0.8 Å from the plane", "such_places_per_nm2": 16.92, "r²SCAN": {"nearest_site_of_the_clean_cell_A": 1.7, "guest_to_neighbours_A": {"Ru": [1.94, 2.0, 2.01, 2.11, 2.12]}, "guest_Voronoi_volume_A3": 9.7, "largest_move_of_the_host_A": 0.25, "guest_Bader_charge_e": -1.02, "segregation_energy_eV": -0.46}}, {"form": "interstitial, on the plane", "such_places_per_nm2": 8.46, "r²SCAN": {"nearest_site_of_the_clean_cell_A": 1.87, "guest_to_neighbours_A": {"Ru": [2.0, 2.0, 2.03, 2.26, 2.26, 2.28]}, "guest_Voronoi_volume_A3": 9.2, "largest_move_of_the_host_A": 0.16, "guest_Bader_charge_e": -1.01, "segregation_energy_eV": -0.45}}, {"form": "interstitial, 1.4 Å from the plane", "such_places_per_nm2": 16.92, "r²SCAN": {"nearest_site_of_the_clean_cell_A": 1.58, "guest_to_neighbours_A": {"Ru": [1.9, 1.93, 1.93, 1.93]}, "guest_Voronoi_volume_A3": 10.2, "largest_move_of_the_host_A": 0.36, "guest_Bader_charge_e": -0.98, "segregation_energy_eV": -0.43}}, {"form": "interstitial, 0.8 Å from the plane", "such_places_per_nm2": 16.92, "r²SCAN": {"nearest_site_of_the_clean_cell_A": 1.41, "guest_to_neighbours_A": {"Ru": [1.89, 1.9, 1.92, 1.97]}, "guest_Voronoi_volume_A3": 10.2, "largest_move_of_the_host_A": 0.5, "guest_Bader_charge_e": -0.98, "segregation_energy_eV": -0.25}}, {"form": "interstitial, 3.1 Å from the plane", "such_places_per_nm2": 16.92, "r²SCAN": {"nearest_site_of_the_clean_cell_A": 1.48, "guest_to_neighbours_A": {"Ru": [1.89, 1.91, 1.92, 1.92]}, "guest_Voronoi_volume_A3": 10.0, "largest_move_of_the_host_A": 0.41, "guest_Bader_charge_e": -0.98, "segregation_energy_eV": -0.21}}, {"form": "in place of Ru, 0.8 Å from the plane", "such_places_per_nm2": 16.92, "r²SCAN": {"site_without_the_guest": {"neighbours": "11 Ru at a mean 2.66 Å", "Voronoi_volume_A3": 13.8}, "guest_off_that_site_A": 0.91, "guest_to_neighbours_A": {"Ru": [1.98, 2.01, 2.03]}, "guest_Voronoi_volume_A3": 13.1, "largest_move_of_the_host_A": 0.14, "guest_Bader_charge_e": -0.91, "segregation_energy_eV": -0.2}}, {"form": "interstitial, 1.9 Å from the plane", "such_places_per_nm2": 16.92, "r²SCAN": {"nearest_site_of_the_clean_cell_A": 1.39, "guest_to_neighbours_A": {"Ru": [1.88, 1.91, 1.92, 1.93]}, "guest_Voronoi_volume_A3": 10.2, "largest_move_of_the_host_A": 0.51, "guest_Bader_charge_e": -0.98, "segregation_energy_eV": -0.11}}, {"form": "interstitial, 3.8 Å from the plane", "such_places_per_nm2": 16.92, "r²SCAN": {"nearest_site_of_the_clean_cell_A": 1.54, "guest_to_neighbours_A": {"Ru": [1.88, 1.91, 1.91, 1.91]}, "guest_Voronoi_volume_A3": 9.9, "largest_move_of_the_host_A": 0.35, "guest_Bader_charge_e": -0.98, "segregation_energy_eV": -0.09}}, {"form": "interstitial, on the plane", "such_places_per_nm2": 8.46, "r²SCAN": {"nearest_site_of_the_clean_cell_A": 1.52, "guest_to_neighbours_A": {"Ru": [1.86, 1.87, 1.87, 2.01]}, "guest_Voronoi_volume_A3": 10.0, "largest_move_of_the_host_A": 0.34, "guest_Bader_charge_e": -0.98, "segregation_energy_eV": -0.01}}, {"form": "interstitial, 4.3 Å from the plane", "such_places_per_nm2": 16.92, "r²SCAN": {"nearest_site_of_the_clean_cell_A": 1.48, "guest_to_neighbours_A": {"Ru": [1.88, 1.91, 1.91, 1.91]}, "guest_Voronoi_volume_A3": 9.9, "largest_move_of_the_host_A": 0.4, "guest_Bader_charge_e": -0.98, "segregation_energy_eV": 0.07}}, {"form": "in place of Ru, 0.6 Å from the plane (the roomiest site)", "such_places_per_nm2": 8.46, "r²SCAN": {"site_without_the_guest": {"neighbours": "12 Ru at a mean 2.71 Å", "Voronoi_volume_A3": 14.2}, "guest_off_that_site_A": 1.02, "guest_to_neighbours_A": {"Ru": [1.97, 1.99, 1.99]}, "guest_Voronoi_volume_A3": 13.5, "largest_move_of_the_host_A": 0.08, "guest_Bader_charge_e": -0.9, "segregation_energy_eV": 0.08}}, {"form": "interstitial, 2.7 Å from the plane", "such_places_per_nm2": 16.92, "r²SCAN": {"nearest_site_of_the_clean_cell_A": 1.52, "guest_to_neighbours_A": {"Ru": [1.88, 1.9, 1.91, 1.93]}, "guest_Voronoi_volume_A3": 9.9, "largest_move_of_the_host_A": 0.36, "guest_Bader_charge_e": -0.98, "segregation_energy_eV": 0.09}}, {"form": "interstitial, 1.4 Å from the plane", "such_places_per_nm2": 16.92, "r²SCAN": {"nearest_site_of_the_clean_cell_A": 1.54, "guest_to_neighbours_A": {"Ru": [1.92, 2.0, 2.02, 2.09, 2.14]}, "guest_Voronoi_volume_A3": 9.4, "largest_move_of_the_host_A": 0.38, "guest_Bader_charge_e": -1.04, "segregation_energy_eV": 0.15}}, {"form": "in place of Ru, 3.0 Å from the plane (the tightest site)", "such_places_per_nm2": 16.92, "r²SCAN": {"site_without_the_guest": {"neighbours": "12 Ru at a mean 2.67 Å", "Voronoi_volume_A3": 13.4}, "guest_off_that_site_A": 0.99, "guest_to_neighbours_A": {"Ru": [1.96, 1.97, 2.02]}, "guest_Voronoi_volume_A3": 12.9, "largest_move_of_the_host_A": 0.08, "guest_Bader_charge_e": -0.89, "segregation_energy_eV": 0.3}}, {"form": "interstitial, 3.0 Å from the plane", "such_places_per_nm2": 16.92, "r²SCAN": {"nearest_site_of_the_clean_cell_A": 1.78, "guest_to_neighbours_A": {"Ru": [1.99, 2.02, 2.02, 2.08, 2.09, 2.13]}, "guest_Voronoi_volume_A3": 8.8, "largest_move_of_the_host_A": 0.23, "guest_Bader_charge_e": -1.06, "segregation_energy_eV": 0.4}}, {"form": "in place of Ru, 1.3 Å from the plane", "such_places_per_nm2": 16.92, "r²SCAN": {"site_without_the_guest": {"neighbours": "12 Ru at a mean 2.68 Å", "Voronoi_volume_A3": 13.6}, "guest_off_that_site_A": 1.13, "guest_to_neighbours_A": {"Ru": [2.03, 2.04, 2.13, 2.13]}, "guest_Voronoi_volume_A3": 13.0, "largest_move_of_the_host_A": 0.06, "guest_Bader_charge_e": -0.95, "segregation_energy_eV": 0.47}}], "lowest_form": {"segregation_energy_eV": {"r²SCAN": -0.67, "PBEsol": -0.7, "RPBE": -0.59}, "agreement": "The methods agree on the sign. In r²SCAN, PBEsol and RPBE the boundary binds the guest. They span 0.11 eV, or 16% of the largest."}, "cohesion": {"method": "The cell is parted at the weakest cut that was found for the clean boundary (others may be as weak) by 13 Å of vacuum, with a dipole correction, and relaxed. The change in the work of separation is the guest's energy on the faces less that in its lowest form at the boundary (Rice and Wang's measure), so a positive one strengthens it and a negative one embrittles it. This is ideal brittle parting, with no plasticity, and it matters only as far as the guest gathers there. r²SCAN relaxed 9 of the potential's forms on the faces.", "lab_check": "This sort passed its lab check, of the sign of a guest's effect on cohesion in metals. Most of those measurements are loose, and the size of the change is unchecked.", "doubts": ["Some of these results are doubtful; see the notes after them."], "with_the_guest_in_its_lowest_form_on_or_just_under_either_face": {"form": "added, 1.4 Å beyond the outermost plane of a face", "r²SCAN": {"guest_to_neighbours_A": {"Ru": [1.88, 1.9]}, "largest_move_of_the_host_A": 0.13, "guest_Bader_charge_e": -0.85, "change_in_work_function_eV": 0.31, "segregation_energy_eV": -4.28}, "change_in_work_of_separation_eV_per_guest": {"r²SCAN": -3.61, "PBEsol": -3.77, "RPBE": -3.76}, "at_this_coverage": {"r²SCAN": {"J_m2": -0.61, "percent_of_the_clean_work": -10.1}}, "agreement": "The methods agree on the sign. In r²SCAN, PBEsol and RPBE it lowers the work of separation of the boundary. They span 0.16 eV, or 4% of the largest."}, "with_the_guest_left_where_that_cut_finds_it": {"form": "added, 1.4 Å beyond the outermost plane of a face", "r²SCAN": {"guest_to_neighbours_A": {"Ru": [1.88, 1.9]}, "largest_move_of_the_host_A": 0.13, "guest_Bader_charge_e": -0.85, "change_in_work_function_eV": 0.31, "segregation_energy_eV": -4.25}, "change_in_work_of_separation_eV_per_guest": {"r²SCAN": -3.58, "PBEsol": -3.74, "RPBE": -3.74}, "at_this_coverage": {"r²SCAN": {"J_m2": -0.61, "percent_of_the_clean_work": -10.0}}, "agreement": "The methods agree on the sign. In r²SCAN, PBEsol and RPBE it lowers the work of this parting, which isn't the easiest. They span 0.16 eV, or 4% of the largest."}, "notes_on_the_results": {"doubts": ["In r²SCAN, on the faces, the cell without the guest is magnetic, which may be an artefact."]}}, "structure": {"about": "The lowest form at the boundary, relaxed in r²SCAN, in Å, from the guest outwards. The boundary is normal to z.", "cell": [[9.367, 5.048, 0.0], [0.0, 10.095, 0.0], [0.0, 0.0, 25.381]], "atoms": "O 0.00 0.00 0.00; Ru -1.91 -0.42 0.00; Ru -0.02 1.52 1.33; Ru 0.88 -1.27 1.30; Ru -0.02 1.52 -1.33; Ru 0.88 -1.27 -1.30; Ru 2.32 2.13 0.00; Ru 3.13 -0.44 0.00; Ru -2.42 2.16 0.00; Ru -1.56 -1.85 2.33; Ru -1.56 -1.85 -2.33; Ru 2.32 0.69 -2.35; Ru 2.32 0.69 2.35; Ru -2.38 0.69 -2.36; Ru -2.39 0.69 2.36; Ru -0.02 -0.04 -3.51; Ru -0.02 -0.04 3.51; Ru 2.35 -2.99 0.00; Ru -2.42 -2.95 0.00; Ru -0.04 -3.68 1.25; Ru -0.04 -3.68 -1.25; Ru 0.77 3.93 -1.25; Ru 0.78 3.93 1.25; Ru -1.59 3.21 2.35; Ru -1.59 3.22 -2.35; Ru -3.94 -1.16 1.29; Ru -3.94 -1.16 -1.29; Ru 3.13 -1.86 -2.34; Ru 3.13 -1.86 2.34; Ru 0.78 2.48 3.54; Ru 0.78 2.48 -3.54; Ru 0.76 -2.58 3.52; Ru 0.76 -2.58 -3.52; Ru 4.63 1.38 1.26; Ru 4.63 1.38 -1.26; Ru 3.10 3.19 -2.35; Ru 3.10 3.19 2.35; Ru -1.58 1.76 4.65; Ru -1.58 1.75 -4.65; Ru 2.32 -0.77 4.63; Ru 2.32 -0.77 -4.63; Ru -2.36 -0.77 4.63; Ru -2.36 -0.77 -4.63; Ru -2.38 -4.38 -2.33; Ru -2.38 -4.38 2.33; Ru 3.14 4.63 0.00; Ru -1.58 -5.45 0.00; Ru -3.91 2.48 3.52; Ru -3.91 2.48 -3.52; Ru 4.66 -0.05 3.52; Ru 4.66 -0.05 -3.52; Ru 3.10 1.76 -4.64; Ru 3.11 1.76 4.64; Ru -3.92 -2.57 3.51; Ru -3.92 -2.58 -3.52; Ru -1.58 -3.29 4.63; Ru -1.58 -3.29 -4.63; Ru 0.76 1.02 5.79; Ru 0.76 1.02 -5.80; Ru -0.02 -1.50 5.79; Ru -0.02 -1.50 -5.79; Ru -0.02 5.00 -3.52; Ru -0.02 5.00 3.52; Ru 3.10 -3.29 4.64; Ru 3.10 -3.29 -4.64; Ru 2.31 5.70 -2.33; Ru 2.31 5.70 2.34; Ru 2.32 4.28 4.64; Ru 2.32 4.28 -4.64; Ru -0.02 3.54 -5.80; Ru -0.02 3.54 5.80; Ru -3.92 1.02 5.80; Ru -3.92 1.02 -5.80; Ru -1.58 0.31 6.91; Ru -1.58 0.31 -6.92; Ru 0.76 -4.04 5.80; Ru 0.76 -4.04 -5.81; Ru -3.92 -6.18 1.26; Ru -3.92 -6.18 -1.26; Ru 3.10 0.30 6.91; Ru 3.10 0.30 -6.92; Ru 4.66 -1.51 -5.79; Ru 4.66 -1.51 5.79; Ru 2.32 -2.22 6.92; Ru 2.32 -2.22 -6.92; Ru -2.36 -2.22 6.91; Ru -2.36 -2.22 -6.91; Ru 4.65 5.00 3.52; Ru 4.65 5.00 -3.52; Ru -2.36 -5.82 4.64; Ru -2.36 -5.82 -4.64; Ru 2.32 2.83 6.92; Ru 2.32 2.83 -6.92; Ru -2.36 2.83 6.92; Ru -2.36 2.83 -6.92; Ru 4.66 6.43 1.26; Ru 4.66 6.43 -1.26; Ru -3.92 -4.03 5.80; Ru -3.92 -4.03 -5.80; Ru 0.76 -0.44 -8.07; Ru 0.76 -0.44 8.07; Ru 4.66 3.54 -5.79; Ru 4.66 3.54 5.79; Ru -0.02 2.09 8.08; Ru -0.02 2.09 -8.08; Ru -1.58 -4.74 6.92; Ru -1.58 -4.74 -6.92; Ru -0.02 -2.95 -8.08; Ru -0.02 -2.96 8.08; Ru -3.92 -0.43 8.07; Ru -3.92 -0.43 -8.07; Ru 3.11 5.35 6.92; Ru 3.10 5.35 -6.92; Ru 0.76 4.62 -8.08; Ru 0.76 4.62 8.08; Ru -1.58 -1.15 9.19; Ru -1.58 -1.15 -9.19; Ru 4.66 2.09 8.07; Ru 4.66 2.09 -8.07; Ru 2.32 1.37 9.19; Ru 2.32 1.37 -9.19; Ru -2.37 1.37 9.19; Ru -2.37 1.37 -9.19; Ru 3.11 -1.15 9.19; Ru 3.10 -1.15 -9.19; Ru -1.58 3.90 9.19; Ru -1.58 3.90 -9.19; Ru 2.32 -3.67 9.19; Ru 2.32 -3.67 -9.19; Ru -2.37 -3.67 9.19; Ru -2.37 -3.68 -9.19; Ru -0.04 0.65 10.37; Ru -0.04 0.65 -10.37; Ru 3.11 3.90 9.19; Ru 3.10 3.89 -9.19; Ru -3.93 -5.48 8.07; Ru -3.93 -5.48 -8.07; Ru 0.78 -1.87 10.37; Ru 0.78 -1.87 -10.37; Ru 0.78 3.17 10.37; Ru 0.78 3.17 -10.37; Ru -3.91 -1.87 10.37; Ru -3.91 -1.87 -10.37; Ru -0.04 -4.40 10.37; Ru -0.04 -4.40 -10.37; Ru 4.64 0.65 10.37; Ru 4.64 0.65 -10.37; Ru 2.31 -0.06 11.44; Ru 2.31 -0.06 -11.44; Ru -2.38 -0.06 11.44; Ru -2.38 -0.06 -11.44; Ru 4.66 7.14 8.07; Ru 4.66 7.14 -8.07; Ru -1.57 2.46 11.44; Ru -1.57 2.46 -11.44; Ru -1.57 -2.58 11.44; Ru -1.57 -2.58 -11.44; Ru 3.11 2.46 11.44; Ru 3.11 2.46 -11.44; Ru 3.11 -2.58 11.44; Ru 3.11 -2.58 -11.44; Ru 2.31 4.99 11.44; Ru 2.31 4.99 -11.44; Ru 4.64 5.70 10.37; Ru 4.64 5.70 -10.37; Ru -0.04 -0.79 12.69; Ru -2.38 -5.11 11.44; Ru -2.38 -5.11 -11.44; Ru 0.77 1.73 12.69; Ru -3.91 -6.92 10.37; Ru -3.91 -6.92 -10.37; Ru 0.77 -3.32 12.69; Ru -0.04 4.26 12.69; Ru -3.91 1.73 12.69; Ru 4.64 -0.79 12.69; Ru -3.91 -3.32 12.69; Ru 4.64 4.26 12.69"}, "run_times": ["relaxations with the learned potential PET-MAD, which propose the guest's sites, 3 runs (96 to 176 atoms): 138 to 444 s each on 16 vCPUs (AMD EPYC).", "r²SCAN relaxation, 4 runs (96 to 97 atoms): 108 to 309 s each on 8 vCPUs (AMD EPYC).", "r²SCAN single point, with a search for lower electronic states, in the DFT code (96 atoms): 428 s on 16 vCPUs (AMD EPYC).", "r²SCAN single point, with a search for lower electronic states, in the DFT code, 11 runs (96 to 177 atoms): 32 to 291 s each on one H200.", "PBEsol stresses of the perfect crystal, for its lattice, in the DFT code (2 atoms): 13 s on 16 vCPUs (AMD EPYC).", "PBEsol single point, with a search for lower electronic states, in the DFT code, 2 runs (96 to 97 atoms): 361 to 461 s each on 8 vCPUs (AMD EPYC).", "RPBE stresses of the perfect crystal, for its lattice, in the DFT code (2 atoms): 13 s on 16 vCPUs (AMD EPYC).", "RPBE single point, with a search for lower electronic states, in the DFT code, 2 runs (96 to 97 atoms): 391 to 618 s each on 8 vCPUs (AMD EPYC).", "r²SCAN relaxation, 19 runs (176 to 177 atoms): 14 to 372 s each on one H200.", "r²SCAN relaxation, 13 runs (176 to 177 atoms): 14 to 276 s each on one H100.", "r²SCAN single point, with a search for lower electronic states, in the DFT code, 13 runs (176 to 177 atoms): 74 to 184 s each on one H100.", "PBEsol single point, with a search for lower electronic states, in the DFT code, 2 runs (177 atoms): 41 to 53 s each on one H200.", "PBEsol single point, with a search for lower electronic states, in the DFT code, 3 runs (176 to 177 atoms): 32 to 55 s each on one H100.", "RPBE single point, with a search for lower electronic states, in the DFT code, 3 runs (176 to 177 atoms): 40 to 64 s each on one H100.", "RPBE single point, with a search for lower electronic states, in the DFT code, 2 runs (176 to 177 atoms): 49 to 56 s each on one H200."]}